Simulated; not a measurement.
{"material": "F-43m AlSb(111)B on R-3m Bi₂Te₂Se(0001)", "family": "junctions of semiconductors and insulators", "design": {"substrate": "Bi2Te2Se", "film": "AlSb", "fit": 1}, "method": "One abrupt interface between two stoichiometric slabs in vacuum, at 0 K, with the film strained to the substrate. Indices are on the axes of each space group's standard setting. Each crystal was relaxed beforehand in r²SCAN+rVV10 in VASP. The learned potential PET-MAD ranked its faces and endings, and with D3 chose the arrangement, and but for magnetic metals and some other magnets set the film's thinning and inner displacements and each slab's far face, which DFT holds as they are. r²SCAN+rVV10 in our DFT code (PAW, 480 eV, dipole correction) relaxed up to 6 Å on each side of the interface, and the same atoms of each slab alone, for up to three pairs of endings. The values are those of the pair with the highest work of separation less the cost of its two cuts, which is the potential's less what the bare slabs gain in DFT. Band edges are those of the unstrained bulk crystals in HSE06, plus any spin–orbit shift, lined up by the atoms' potentials in each slab's middle, and followed to the interface along any field there. The spin–orbit shifts of Bi₂Te₂Se are HSE06's own, on that build. They're how far the whole zone's edges move, against the mean potential, when the coupling is turned on. The spin–orbit shifts of AlSb are from r²SCAN in VASP.", "check_against_measurements": {"summary": "The valence offsets were compared with published measurements on 103 pairs, whatever face was measured, and the conduction offsets on 40, many of them derived from measured gaps. They were 0.91 and 0.93 eV off (root mean square). Half of the valence offsets were within 0.38 eV, but 19 missed by over 1 eV, and the worst by 3.9 eV. Sorted afterwards, those with a face that is said to be made neutral by a partly filled plane, or with a warning of a field, did no better than predicting no change, and those with a gap of over 6 eV were about 1.2 eV off. The work and the dipole are unchecked. About a fifth of the library was added after this comparison: most of its magnets, ordered alloys and semimetals, every crystal of over 24 atoms, and those with Pr, Nd or a noble gas.", "properties": {"valence offset": {"bar": "missed, with a mean error in a change of 0.92 eV, against a bar of 0.35 and 1.76 for predicting no change", "least_change_taken_as_resolved": "0.95 eV"}, "conduction offset": {"bar": "missed, with a mean error in a change of 0.70 eV, against a bar of 0.35 and 1.42 for predicting no change", "least_change_taken_as_resolved": "0.95 eV"}}}, "known_limit": "Our DFT code often warns that a k-mesh, which is shifted off Γ, lacks the crystal's symmetry. For 107 bulk crystals with that warning, the HSE06 gaps were within 0.1 eV of VASP's. Its effect on the slabs is untested.", "warnings": ["Nothing tests how far the two crystals would react in time, or whether this interface could be grown. Other faces, endings or oxygen contents can give very different values."], "caution": "Some of these results are doubtful; see the notes after them.", "substrate": {"formula": "Bi2Te2Se", "space_group": "R-3m", "lattice_lengths_A": [4.306, 4.306, 30.945], "face": "(0001)", "cells_in_the_ending": 1, "outer_planes_before_relaxing": "Te, Bi at 1.8 Å", "on_the_relaxed_bare_face": "each element's outermost atom lies at a depth of 0.0 Å for Te, 1.8 Å for Bi and 3.6 Å for Se", "hse06_gap_eV": 0.24, "r2scan_rvv10_gap_without_spin_orbit_coupling_eV": 0.54, "spin_orbit_coupling_included": true, "bare_ionisation_energy_eV": 5.41, "bare_electron_affinity_eV": 5.17}, "film": {"formula": "AlSb", "space_group": "F-43m", "lattice_lengths_A": [6.165, 6.165, 6.165], "face": "(111)B", "cells_in_the_ending": 4, "outer_planes_before_relaxing": "Al, Sb₄ at 2.7 Å", "on_the_relaxed_bare_face": "each element's outermost atom lies at a depth of 0.0 Å for Al and 0.8 Å for Sb", "note": "The lattice lengths are the unstrained crystal's, and the bare levels the strained film's.", "hse06_gap_eV": 1.55, "r2scan_rvv10_gap_without_spin_orbit_coupling_eV": 1.45, "spin_orbit_coupling_included": true, "bare_ionisation_energy_eV": 4.75, "bare_electron_affinity_eV": 3.2}, "fit": "4 cells of AlSb(111)B on 4 of Bi₂Te₂Se(0001), with [1-10] along [1-210], in 64.2 Å² and 116 atoms; the film is strained by −1.2% and −1.2% in the plane and +0.7% along its normal", "values": {"valence_offset_eV": null, "conduction_offset_eV": null, "work_of_separation_J_per_m2": 0.42, "shortest_distance_across_A": 3.05, "interface_dipole_eV": null, "alignment": null}, "standard_errors": {"valence_offset_eV": null, "conduction_offset_eV": null, "interface_dipole_eV": null}, "definitions": {"valence_offset_eV": "The film's valence edge less the substrate's.", "conduction_offset_eV": "The film's conduction edge less the substrate's.", "work_of_separation_J_per_m2": "The energy to part the interface into two relaxed slabs, with the film still strained.", "shortest_distance_across_A": "The shortest distance between an atom of the substrate and one of the film.", "interface_dipole_eV": "How far joining raises the film's levels against the substrate's, from where a common vacuum level puts them.", "standard_errors": "Rough allowances for tied endings, a field in a slab, charge in r²SCAN's bands or a semimetal's gap on the k-mesh. They aren't statistical, and leave out the method's own error."}, "search": ["the learned potential PET-MAD, with D3's dispersion, relaxed 32 placings of 2 pairs of endings, and has a work of separation of 0.46 J/m² for this one", "Bi₂Te₂Se ends, before relaxing and in one cell of its face, in Te, Bi at 1.8 Å", "AlSb(111)B is made neutral by a partly filled outer plane, and ends, before relaxing and in 4 cells of its face, in Al, Sb₄ at 2.7 Å"], "other_endings": null, "bonding": "shortest distance across 3.05 Å (Al–Te, the film's atom first); contacts within 1.17 times their covalent radii and 0.7 Å of both atoms' shortest: none", "structure": {"cell_A": [[8.613, 0.0, 0.0], [-4.306, 7.459, 0.0], [0.0, 0.0, 67.2]], "symbols": "Te Bi Se Bi Te Te Bi Se Bi Te Te Bi Se Bi Te Te Bi Se Bi Te Te Bi Se Bi Te Te Bi Se Bi Te Te Bi Se Bi Te Te Bi Se Bi Te Te Bi Se Bi Te Te Bi Se Bi Te Te Bi Se Bi Te Te Bi Se Bi Te Al Al Al Sb Sb Sb Sb Al Al Al Al Sb Sb Sb Sb Al Al Al Al Sb Sb Sb Sb Al Al Al Al Sb Sb Sb Sb Al Al Al Al Sb Sb Sb Sb Al Al Al Al Sb Sb Sb Sb Al Al Al Al Sb Sb Sb Sb Al", "substrate_atoms": 60, "positions_from_the_learned_potential_A": [[0.01, 0.0, 7.28], [2.16, 1.25, 9.04], [0.0, 2.49, 10.89], [4.31, 0.0, 12.72], [2.15, 1.24, 14.48], [0.0, 2.49, 17.59], [4.31, 0.0, 19.35], [2.15, 1.24, 21.19], [-0.0, 2.49, 23.04], [2.15, 3.73, 24.8], [2.15, 1.24, 27.9], [-0.0, 2.49, 29.66], [-0.01, 0.03, 31.51], [2.1, 1.26, 33.37], [-0.01, 2.48, 35.17], [-2.14, 3.73, 7.28], [0.01, 4.98, 9.04], [-2.15, 6.22, 10.89], [2.15, 3.73, 12.72], [-0.0, 4.97, 14.48], [-2.15, 6.22, 17.59], [2.15, 3.73, 19.35], [-0.0, 4.97, 21.19], [-2.15, 6.22, 23.04], [-0.0, 7.46, 24.8], [0.0, 4.97, 27.9], [-2.15, 6.22, 29.66], [-2.13, 3.71, 31.51], [-0.01, 4.92, 33.37], [-2.22, 6.18, 35.1], [4.31, 0.0, 7.28], [6.47, 1.25, 9.04], [4.31, 2.49, 10.89], [8.61, 0.0, 12.72], [6.46, 1.24, 14.48], [4.31, 2.49, 17.59], [8.61, 0.0, 19.35], [6.46, 1.24, 21.19], [4.31, 2.49, 23.04], [6.46, 3.73, 24.8], [6.46, 1.24, 27.9], [4.31, 2.49, 29.66], [-0.0, 7.46, 31.5], [6.49, 1.26, 33.37], [4.3, 2.55, 35.1], [2.16, 3.73, 7.28], [4.31, 4.98, 9.04], [2.16, 6.22, 10.89], [6.46, 3.73, 12.72], [4.31, 4.97, 14.48], [2.15, 6.22, 17.59], [6.46, 3.73, 19.35], [4.31, 4.97, 21.19], [2.15, 6.22, 23.04], [4.31, 7.46, 24.8], [4.31, 4.97, 27.9], [2.15, 6.22, 29.66], [2.12, 3.71, 31.51], [4.29, 4.96, 33.2], [2.21, 6.18, 35.1], [-0.18, 5.06, 59.87], [4.45, 5.06, 59.87], [2.14, 1.06, 59.87], [2.14, 3.73, 59.78], [6.44, 3.4, 59.92], [4.58, 0.16, 59.92], [8.32, 0.16, 59.92], [2.15, 3.74, 57.07], [-2.16, 3.74, 57.23], [4.3, 0.01, 57.23], [-0.01, 0.01, 57.23], [4.32, 2.49, 56.24], [-0.02, 2.49, 56.24], [2.15, 6.25, 56.24], [-2.16, 6.23, 56.27], [4.3, 2.49, 53.59], [-0.01, 2.49, 53.59], [2.15, 6.22, 53.59], [-2.16, 6.22, 53.59], [6.45, 1.25, 52.67], [2.15, 1.25, 52.67], [4.3, 4.98, 52.67], [-0.01, 4.98, 52.67], [6.45, 1.25, 50.01], [2.15, 1.25, 50.01], [4.3, 4.98, 50.01], [-0.01, 4.98, 50.01], [8.61, 0.0, 49.09], [4.3, 0.0, 49.09], [6.45, 3.73, 49.09], [2.15, 3.73, 49.09], [8.61, 0.0, 46.42], [4.3, 0.0, 46.42], [6.45, 3.73, 46.42], [2.15, 3.73, 46.42], [-2.16, 6.22, 45.5], [2.15, 6.22, 45.5], [-0.01, 2.49, 45.5], [4.3, 2.49, 45.5], [-2.16, 6.22, 42.84], [2.15, 6.22, 42.84], [-0.01, 2.49, 42.84], [4.3, 2.49, 42.84], [-0.01, 4.98, 41.86], [4.3, 4.98, 42.16], [2.15, 1.25, 41.86], [6.45, 1.25, 41.86], [-0.0, 5.08, 39.13], [4.31, 4.98, 39.59], [2.24, 1.19, 39.13], [6.36, 1.19, 39.14], [2.23, 3.78, 38.38], [6.38, 3.78, 38.37], [4.3, 0.0, 37.98], [4.3, 7.37, 38.37], [4.29, 4.97, 36.85]], "relaxed_positions_A": [[0.01, 0.0, 7.28], [2.16, 1.25, 9.04], [0.0, 2.49, 10.89], [4.31, 0.0, 12.72], [2.15, 1.24, 14.48], [0.0, 2.49, 17.59], [4.31, 0.0, 19.35], [2.15, 1.24, 21.19], [0.0, 2.49, 23.04], [2.15, 3.73, 24.8], [2.15, 1.24, 27.9], [0.0, 2.49, 29.66], [0.01, 0.01, 31.51], [2.12, 1.26, 33.36], [0.0, 2.48, 35.17], [-2.14, 3.73, 7.28], [0.01, 4.98, 9.04], [-2.15, 6.22, 10.89], [2.15, 3.73, 12.72], [0.0, 4.97, 14.48], [-2.15, 6.22, 17.59], [2.15, 3.73, 19.35], [0.0, 4.97, 21.19], [-2.15, 6.22, 23.04], [0.0, 7.46, 24.8], [0.0, 4.97, 27.9], [-2.15, 6.22, 29.66], [-2.13, 3.72, 31.5], [0.01, 4.93, 33.35], [-2.16, 6.2, 35.13], [4.31, 0.0, 7.28], [6.47, 1.25, 9.04], [4.31, 2.49, 10.89], [8.61, 0.0, 12.72], [6.46, 1.24, 14.48], [4.31, 2.49, 17.59], [8.61, 0.0, 19.35], [6.46, 1.24, 21.19], [4.31, 2.49, 23.04], [6.46, 3.73, 24.8], [6.46, 1.24, 27.9], [4.31, 2.49, 29.66], [0.0, 7.46, 31.5], [6.5, 1.26, 33.35], [4.31, 2.5, 35.13], [2.16, 3.73, 7.28], [4.31, 4.98, 9.04], [2.16, 6.22, 10.89], [6.46, 3.73, 12.72], [4.31, 4.97, 14.48], [2.15, 6.22, 17.59], [6.46, 3.73, 19.35], [4.31, 4.97, 21.19], [2.15, 6.22, 23.04], [4.31, 7.46, 24.8], [4.31, 4.97, 27.9], [2.15, 6.22, 29.66], [2.15, 3.71, 31.51], [4.32, 4.96, 33.29], [2.17, 6.2, 35.12], [-0.2, 5.07, 59.89], [4.44, 5.07, 59.89], [2.12, 1.07, 59.89], [2.12, 3.74, 59.8], [6.43, 3.41, 59.94], [4.56, 0.17, 59.94], [8.3, 0.17, 59.94], [2.13, 3.75, 57.09], [-2.18, 3.75, 57.26], [4.28, 0.02, 57.25], [-0.02, 0.02, 57.25], [4.3, 2.5, 56.26], [-0.04, 2.5, 56.26], [2.13, 6.26, 56.26], [-2.18, 6.24, 56.29], [4.28, 2.5, 53.61], [-0.02, 2.5, 53.61], [2.13, 6.23, 53.61], [-2.18, 6.23, 53.61], [6.43, 1.26, 52.7], [2.13, 1.26, 52.7], [4.28, 4.99, 52.7], [-0.02, 4.99, 52.7], [6.44, 1.26, 50.03], [2.13, 1.26, 50.03], [4.28, 4.99, 50.03], [-0.02, 4.99, 50.03], [8.59, 0.01, 49.11], [4.28, 0.01, 49.11], [6.43, 3.74, 49.11], [2.13, 3.74, 49.11], [8.59, 0.01, 46.44], [4.28, 0.01, 46.44], [6.44, 3.74, 46.44], [2.13, 3.74, 46.44], [-2.18, 6.23, 45.53], [2.13, 6.23, 45.53], [-0.02, 2.5, 45.53], [4.28, 2.5, 45.53], [-2.18, 6.23, 42.86], [2.13, 6.23, 42.86], [-0.02, 2.5, 42.86], [4.28, 2.5, 42.86], [-0.02, 4.98, 41.87], [4.28, 4.99, 42.19], [2.13, 1.26, 41.87], [6.44, 1.26, 41.87], [-0.01, 5.11, 39.15], [4.28, 4.99, 39.64], [2.26, 1.18, 39.16], [6.33, 1.19, 39.15], [2.22, 3.78, 38.37], [6.36, 3.79, 38.4], [4.3, 0.01, 37.98], [4.3, 7.37, 38.37], [4.3, 4.98, 36.92]], "largest_force_eV_per_A": 0.013}, "notes_on_the_results": {"warnings": ["Spin–orbit coupling may close or invert Bi₂Te₂Se's gap, so its edges may be out by a few tenths of an eV.", "Alone, the slab of AlSb has states deep in its gap, as a face that isn't fully reconstructed does. Its bare levels, the dipole and the work may therefore be far from a real surface's, and so may the line-up where the crystals hardly bond.", "The joined cell has rearranged, moving an atom of Al in AlSb by 2.8 Å, and another search could end elsewhere.", "Alone, the slab of AlSb has rearranged, moving an atom of Al by 2.9 Å. Its bare levels are that slab's, and the work is measured against it.", "The comparison with measurements had no search of the whole zone, and took every spin–orbit shift from r²SCAN, so it doesn't test how the edges of Bi₂Te₂Se are found here."], "why_null": "Values of valence_offset_eV, conduction_offset_eV, interface_dipole_eV, alignment and other_endings that aren't known to be sound are left out."}, "run_times": ["structure search with the learned potential PET-MAD and D3 (116 atoms): 175 s on 16 vCPUs (AMD EPYC).", "r²SCAN+rVV10 potentials and edges of a bulk crystal in our DFT code, 2 runs (2 to 5 atoms): 8 s each on 16 vCPUs (AMD EPYC).", "HSE06 band edges of a bulk crystal in our DFT code, 2 runs (2 to 5 atoms): 10 to 15 s each on 16 vCPUs (AMD EPYC).", "r²SCAN+rVV10 relaxation of a slab in our DFT code, 5 runs (56 to 116 atoms): 24 to 455 s each on 16 vCPUs (AMD EPYC, Intel Xeon).", "r²SCAN+rVV10 single point of a slab in our DFT code, 5 runs (56 to 116 atoms): 32 to 490 s each on 16 vCPUs (AMD EPYC, Intel Xeon).", "HSE06 band edges of Bi₂Te₂Se, at listed points and over the zone, in our DFT code (5 atoms): 17 s on 16 vCPUs (Intel Xeon).", "HSE06 band edges of Bi₂Te₂Se over the zone, without and with spin–orbit coupling, each started from r²SCAN, in our DFT code (5 atoms): 172 s on 16 vCPUs (Intel Xeon).", "HSE06 band edges of AlSb, at listed points and over the zone, in our DFT code (2 atoms): 10 s on 16 vCPUs (AMD EPYC)."]}